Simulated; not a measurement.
{"formula": "Ra2HfS4", "space_group": "I4/mmm", "property": "band gap", "method": {"name": "HSE06, without phonons or spin–orbit coupling, but for the values that name the coupling", "program": "dft", "known_error": "In our tests on 150 semiconductors to which it gave 1 to 4 eV, HSE06 missed the measured gap by 0.3 eV on average, and was up to about 1 eV too narrow in ionic ones."}, "notes": ["HSE06's band edges were sought on its k-mesh, at points where the ground state's bands lie at or near their edges, and where its own levels pointed to a narrower gap. So a place that symmetry doesn't fix is usually taken from those bands, and is only rough.", "The change that spin–orbit coupling makes to the gap is from HSE06 made self-consistent with it.", "In our tests on 16 gaps under 4 eV, HSE06 with the coupling was 0.2 eV narrower than measured on average, and it can be 1 eV narrower in an ionic crystal.", "Coordinates of k are in the reciprocal axes of the conventional cell.", "The remaining notes are on the crystal's structure and ground state.", "Rough estimates, from structures that learned potentials relaxed, put some other structures of this formula higher, and DFT didn't calculate them.", "Nearly all the compounds of Ra from which the hull is built are copies of like elements' compounds, so a missing competing phase is likelier than usual."], "values": {"band_gap_eV": 1.78, "gap_type": "indirect", "valence_top_at": "near k = (0.19, 0, 0)", "conduction_bottom_at": "Γ", "least_direct_gap_eV": 1.84, "least_direct_gap_at": "Γ", "band_gap_with_spin_orbit_eV": 1.73, "gap_type_with_spin_orbit": "direct, or nearly so", "least_direct_gap_with_spin_orbit_eV": 1.73}, "structure": {"cell": {"a": 4.964, "c": 16.128}, "sites": [["Ra", "4e", 0, 0, 0.3573], ["Hf", "2a", 0, 0, 0], ["S", "4c", 0, 0.5, 0], ["S", "4e", 0, 0, 0.1592]], "relaxed_in": "r²SCAN+rVV10", "starting_structure": "a guess, made by putting other elements into another crystal's structure, with its cell estimated from like compounds, by learned potentials and a fit to DFT's volumes"}, "ground_state": {"method": "r²SCAN+rVV10", "program": "dft", "energy_above_hull_meV_per_atom": 0, "band_gap_eV": 1.28, "band_gap_with_spin_orbit_eV": 1.24, "magnetic_order": "none"}, "notes_on_the_results": {"notes": ["At their nearest, the two edges' k-points lie 0.24 Å⁻¹ apart."]}, "run_times": {"this_property": ["HSE06 single point with band energies, 2 runs (7 atoms): 8 s (25 k-points, bands at 1 k-point) and 22 s (72 k-points, bands at 2 k-points) on 16 vCPUs (Intel Xeon).", "HSE06+SOC single point with band energies (7 atoms, 25 k-points, bands at 1 k-point): 3.7 min on 32 vCPUs (Intel Xeon).", "Together these used 2.1 vCPU-hours."]}}